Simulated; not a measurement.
{"material": "amorphous Si₅₇Y₃₃Ta₁₀ oxide", "family": "silicate, aluminate and oxynitride glasses", "design": {"Al": 0, "Mg": 0, "Sr": 0, "La": 0, "Y": 33, "Sc": 0, "Ta": 10, "Ti": 0, "nitrogen": 0}, "nominal_atomic_percent": {"Si": 19.76, "Y": 11.44, "Ta": 3.47, "O": 65.34}, "method": "One small cell of this glass, which a learned potential quenched from the melt. r²SCAN in the DFT code relaxed the atoms without spin, in a cell whose volume the potential had set, and HSE06 was run on the result. A gap lies between a cell's highest filled and lowest empty levels at Γ, so tail and defect states count. The formation energy is from the elements' crystals and O₂ and N₂ molecules, with no correction. The quench is many orders of magnitude faster than any real melt's, and the glass has no hydrogen or pores, so a deposited film may be denser or lighter. This composition may crystallise or unmix when it is really melted.", "check_against_measurements": "None of these values has been checked against measurements.", "atoms_in_the_cell": {"O": 53, "Si": 16, "Ta": 3, "Y": 9}, "shows_crystalline_order": false, "formation_energy_ev_per_atom": -3.198, "r2scan_gap_ev": 4.303, "hse06_gap_ev": 5.458, "relaxation": {"converged": true, "steps": 9, "energy_change_ev": -0.188, "largest_force_left_ev_per_angstrom": 0.04}, "structure_from_the_learned_potential": {"cubic_cell_side_angstrom": 10.461, "positions_angstrom": {"O": [[9.784, 0.236, 3.464], [9.238, 3.646, 7.792], [5.182, 6.015, 6.678], [6.221, 8.383, 0.267], [7.429, 0.603, 6.518], [7.376, 10.109, 4.177], [4.272, 9.569, 8.102], [0.305, 4.514, 5.426], [8.102, 9.83, 1.552], [8.249, 6.052, 6.52], [4.348, 4.415, 2.492], [8.285, 2.652, 10.354], [6.028, 2.969, 1.212], [4.561, 0.145, 5.598], [1.611, 2.354, 6.842], [0.423, 5.212, 1.101], [5.049, 9.378, 2.527], [4.452, 6.924, 1.564], [2.286, 0.793, 9.122], [9.09, 6.638, 9.198], [2.542, 6.677, 9.119], [2.751, 4.529, 0.36], [0.614, 9.622, 5.501], [9.993, 1.175, 8.486], [7.868, 1.783, 2.559], [6.212, 8.734, 6.384], [1.866, 0.99, 4.097], [0.713, 2.815, 0.176], [4.415, 6.452, 4.156], [6.65, 0.409, 9.93], [6.521, 5.876, 2.826], [5.564, 2.262, 8.19], [0.415, 8.32, 0.023], [3.772, 1.847, 1.025], [3.648, 8.066, 6.091], [3.685, 9.306, 0.403], [8.238, 4.373, 1.618], [8.402, 9.028, 9.462], [7.155, 3.338, 6.297], [1.412, 6.325, 3.687], [8.715, 8.711, 6.167], [0.35, 7.055, 6.01], [3.745, 4.364, 8.479], [4.453, 3.361, 5.842], [2.621, 5.607, 5.85], [1.807, 3.37, 2.653], [1.148, 4.37, 8.732], [4.607, 1.989, 3.372], [0.141, 8.63, 7.995], [8.331, 4.467, 4.16], [1.455, 9.253, 2.881], [6.585, 4.921, 8.591], [8.99, 6.728, 2.744]], "Si": [[4.614, 9.32, 6.535], [8.282, 0.234, 2.914], [3.988, 6.518, 5.692], [1.456, 3.916, 1.193], [10.314, 8.523, 6.37], [9.754, 8.106, 9.354], [7.621, 2.869, 1.327], [4.862, 8.465, 1.226], [7.463, 9.655, 5.774], [7.338, 9.585, 0.122], [0.794, 10.244, 3.995], [8.068, 5.441, 2.886], [4.927, 5.902, 2.744], [1.128, 5.924, 5.184], [2.524, 5.087, 9.288], [4.603, 2.884, 1.994]], "Ta": [[5.292, 4.043, 7.487], [8.811, 4.409, 6.065], [1.052, 2.167, 8.614]], "Y": [[0.462, 7.242, 2.066], [4.484, 0.917, 9.539], [3.337, 0.199, 2.554], [7.005, 6.921, 7.972], [5.873, 1.809, 5.193], [9.544, 4.535, 9.88], [7.888, 1.831, 8.326], [2.336, 8.787, 9.152], [2.322, 3.033, 4.863]]}}, "structure_relaxed_by_dft": {"cubic_cell_side_angstrom": 10.461, "positions_angstrom": {"O": [[9.797, 0.122, 3.487], [9.199, 3.681, 7.793], [5.146, 5.982, 6.7], [6.204, 8.373, 0.262], [7.391, 0.624, 6.525], [7.348, 10.167, 4.175], [4.266, 9.508, 8.069], [0.247, 4.543, 5.466], [8.069, 9.8, 1.576], [8.206, 6.098, 6.517], [4.379, 4.388, 2.453], [8.328, 2.66, 10.339], [6.105, 2.967, 1.241], [4.543, 0.14, 5.589], [1.622, 2.38, 6.884], [0.478, 5.236, 1.074], [5.037, 9.357, 2.516], [4.395, 6.92, 1.559], [2.269, 0.766, 9.134], [9.047, 6.678, 9.163], [2.592, 6.66, 9.135], [2.769, 4.48, 0.341], [0.689, 9.599, 5.522], [9.99, 1.179, 8.452], [7.973, 1.773, 2.544], [6.224, 8.732, 6.361], [1.856, 1.0, 4.115], [0.721, 2.818, 0.176], [4.448, 6.363, 4.151], [6.625, 0.418, 9.964], [6.536, 5.913, 2.683], [5.556, 2.247, 8.168], [0.408, 8.292, 0.003], [3.829, 1.852, 0.997], [3.674, 8.052, 6.006], [3.669, 9.282, 0.388], [8.334, 4.354, 1.64], [8.394, 9.077, 9.49], [7.091, 3.392, 6.316], [1.378, 6.349, 3.761], [8.737, 8.771, 6.102], [0.339, 7.061, 6.103], [3.724, 4.313, 8.466], [4.414, 3.359, 5.835], [2.603, 5.603, 5.887], [1.807, 3.41, 2.684], [1.141, 4.378, 8.726], [4.644, 1.972, 3.347], [0.106, 8.696, 8.007], [8.254, 4.558, 4.19], [1.513, 9.246, 2.905], [6.564, 4.926, 8.606], [9.012, 6.738, 2.69]], "Si": [[4.615, 9.299, 6.498], [8.301, 0.216, 2.917], [3.983, 6.483, 5.674], [1.47, 3.904, 1.205], [10.313, 8.547, 6.386], [9.727, 8.133, 9.352], [7.7, 2.869, 1.33], [4.84, 8.45, 1.219], [7.454, 9.687, 5.762], [7.313, 9.59, 0.147], [0.839, 10.218, 4.012], [8.081, 5.461, 2.857], [4.936, 5.88, 2.698], [1.103, 5.928, 5.247], [2.514, 5.061, 9.291], [4.666, 2.865, 1.975]], "Ta": [[5.274, 4.028, 7.492], [8.744, 4.452, 6.082], [1.056, 2.143, 8.632]], "Y": [[0.512, 7.221, 2.072], [4.475, 0.899, 9.507], [3.352, 0.214, 2.554], [6.94, 6.891, 8.013], [5.833, 1.824, 5.2], [9.591, 4.56, 9.886], [7.89, 1.873, 8.325], [2.317, 8.767, 9.148], [2.289, 3.041, 4.911]]}}, "run_times": ["a learned potential's quench at 7 K/ps in LAMMPS, 4 melts to a run, 4 runs (401 atoms): 2,753 to 4,536 s each on 4 vCPUs (AMD EPYC).", "a learned potential's quench of 6 small cells in LAMMPS (81 atoms): 257 s on 4 vCPUs (AMD EPYC).", "r²SCAN relaxation, 6 runs (80 to 81 atoms): 31 to 97 s each on 16 vCPUs (Intel Xeon).", "r²SCAN single point, 6 runs (80 to 81 atoms): 8 to 16 s each on 16 vCPUs (Intel Xeon).", "HSE06 single point, 6 runs (80 to 81 atoms): 18 to 38 s each on 16 vCPUs (Intel Xeon)."]}